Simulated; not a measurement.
{"subject": "Segregation of W to the (11-22)[1-100] symmetric tilt boundary of Ru (hcp)", "series": ["Guests at the (11-22)[1-100] symmetric tilt boundary of Ru (hcp), in which the guest changes", "W at the grain boundaries of Ru (hcp), in which the boundary changes", "W at the (11-22)[1-100] symmetric tilt boundary of hcp metals, in which the host changes"], "method": "Plane-wave PAW r²SCAN in our DFT code, at a cutoff of 450 eV, with no spin–orbit coupling, zero-point energy or entropy. The periodic cell has 176 sites and one guest for every 0.95 nm² of the boundary, 10.1 Å from its images. Its size is fixed, and its second boundary, whose atoms are held, is 12.7 Å away. The learned potential PET-MAD proposed forms at the boundary from 19 starts. r²SCAN relaxed 4 of those forms, mostly the likeliest to be lowest. The perfect crystal, in a cell of 96 sites, was searched likewise. The starts had the guest both on sites and in holes, and an atom that it replaces goes to the perfect crystal. A guest beside a vacancy wasn't tried, and a large one may lie lower there. Relaxations ran to 0.015 eV/Å, looser than the program's default, on 4 k-points with a Gaussian smearing of 0.25 eV. Each energy is a single point on 25 k-points, at a smearing of 0.15 eV, with a search for lower electronic states, extrapolated to no smearing. In those the program solves a few k-points and interpolates to the rest, which isn't its default, and the search's trials take a coarser mesh. The other cells' meshes are about as dense. The other methods are such single points on r²SCAN's lowest structures, scaled to their own volume of Ru: PBEsol (360 eV, lengths × 0.9954) and RPBE (360 eV, lengths × 1.0116). Neighbours are an element's atoms up to 1.25 times as far as its nearest. A segregation energy is a form's energy less that of the guest's lowest form in the perfect crystal, so a negative one means that the boundary binds it. Whether the guest would dissolve or precipitate isn't tested.", "known_errors": "In our tests on 14 cases in metals, twice the area moved the lowest segregation energy by 0.04 eV on average (6% of the mean size, and at most 0.20 eV), and the change in the work of separation by 0.05 eV on average (5% of the mean size, and at most 0.39 eV). Harder searches on other potentials found a form over 0.05 eV lower, in the bulk or at the boundary, in none of 40 random cases, and on the faces in 1 of 40.", "lab_check": "This sort missed its lab check, of segregation energies in metals. Differences between guests' enthalpies in one metal were off by 0.43 eV, or 139% of their measured size. The median of three of our higher-energy boundaries stood for a polycrystal. Ours is the lowest site's energy at 0 K, while a measurement is made hot, and averages over many sites.", "clean_boundary": {"method": "r²SCAN", "crystal": "hcp", "disorientation_deg": 64.8, "energy_J_m2": 0.768, "excess_volume_A": 0.13, "work_of_separation_J_m2": 6.07, "roomiest_hole_radius_A": 2.03, "roomiest_hole_radius_in_the_bulk_A": 1.89, "repeat_in_coincidence_cells": 1, "found_by": "A search of 2,347 trials on interatomic potentials, ranked by the learned PET-MAD, varied the grains' slide, the boundary's number of atoms and its repeat, at the crystal's composition. r²SCAN relaxed the lowest candidates, and this is the lowest of those that ended soundly, or the simplest that ties with it."}, "in_the_perfect_crystal": [{"form": "in place of Ru", "r²SCAN": {"site_without_the_guest": {"neighbours": "12 Ru at a mean 2.67 Å", "Voronoi_volume_A3": 13.5}, "guest_to_neighbours_A": {"Ru": [2.65, 2.65, 2.65, 2.65, 2.65, 2.65, 2.72, 2.72, 2.72, 2.72, 2.72, 2.72]}, "guest_Voronoi_volume_A3": 13.7, "largest_move_of_the_host_A": 0.02, "guest_Bader_charge_e": 0.91}}], "at_the_boundary": [{"form": "in place of Ru, on the plane (the roomiest site)", "such_places_per_nm2": 8.46, "r²SCAN": {"site_without_the_guest": {"neighbours": "12 Ru at a mean 2.71 Å", "Voronoi_volume_A3": 14.2}, "guest_to_neighbours_A": {"Ru": [2.66, 2.69, 2.69, 2.69, 2.69, 2.69, 2.74, 2.74, 2.74, 2.75, 2.78, 2.78]}, "guest_Voronoi_volume_A3": 14.4, "largest_move_of_the_host_A": 0.02, "guest_Bader_charge_e": 0.89, "segregation_energy_eV": -0.16}}, {"form": "in place of Ru, 2.3 Å from the plane", "such_places_per_nm2": 16.92, "r²SCAN": {"site_without_the_guest": {"neighbours": "12 Ru at a mean 2.68 Å", "Voronoi_volume_A3": 13.6}, "guest_to_neighbours_A": {"Ru": [2.62, 2.66, 2.66, 2.66, 2.67, 2.69, 2.69, 2.7, 2.72, 2.73, 2.74, 2.76]}, "guest_Voronoi_volume_A3": 13.8, "largest_move_of_the_host_A": 0.03, "guest_Bader_charge_e": 0.9, "segregation_energy_eV": -0.09}}, {"form": "in place of Ru, 1.2 Å from the plane", "such_places_per_nm2": 16.92, "r²SCAN": {"site_without_the_guest": {"neighbours": "11 Ru at a mean 2.66 Å", "Voronoi_volume_A3": 13.8}, "guest_to_neighbours_A": {"Ru": [2.5, 2.64, 2.65, 2.65, 2.68, 2.69, 2.69, 2.71, 2.71, 2.72, 2.8]}, "guest_Voronoi_volume_A3": 14.1, "largest_move_of_the_host_A": 0.03, "guest_Bader_charge_e": 0.91, "segregation_energy_eV": -0.06}}, {"form": "in place of Ru, 3.5 Å from the plane (the tightest site)", "such_places_per_nm2": 16.92, "r²SCAN": {"site_without_the_guest": {"neighbours": "12 Ru at a mean 2.67 Å", "Voronoi_volume_A3": 13.4}, "guest_to_neighbours_A": {"Ru": [2.64, 2.64, 2.65, 2.65, 2.66, 2.66, 2.69, 2.7, 2.71, 2.72, 2.72, 2.75]}, "guest_Voronoi_volume_A3": 13.6, "largest_move_of_the_host_A": 0.02, "guest_Bader_charge_e": 0.91, "segregation_energy_eV": -0.02}}], "lowest_form": {"segregation_energy_eV": {"r²SCAN": -0.16, "PBEsol": -0.18, "RPBE": -0.15}, "agreement": "The methods agree on the sign. In r²SCAN, PBEsol and RPBE the boundary binds the guest. They span 0.03 eV, or 17% of the largest.", "second_code": "On the same structures and the relaxations' k-points, VASP's r²SCAN differs from our DFT code's by +0.004 eV, or 2.5% of the value."}, "cohesion": {"method": "The cell is parted at the weakest cut that was found for the clean boundary (others may be as weak) by 13 Å of vacuum, with a dipole correction, and relaxed. The change in the work of separation is the guest's energy on the faces less that in its lowest form at the boundary (Rice and Wang's measure), so a positive one strengthens it and a negative one embrittles it. This is ideal brittle parting, with no plasticity, and it matters only as far as the guest gathers there. r²SCAN relaxed 3 of the potential's forms on the faces.", "lab_check": "This sort passed its lab check, of the sign of a guest's effect on cohesion in metals. Most of those measurements are loose, and the size of the change is unchecked.", "doubts": ["Some of these results are doubtful; see the notes after them."], "with_the_guest_in_its_lowest_form_on_or_just_under_either_face": {"form": "in place of Ru, 2.1 Å beneath the outermost plane of a face", "r²SCAN": {"site_without_the_guest": {"neighbours": "12 Ru at a mean 2.66 Å", "Voronoi_volume_A3": 13.2}, "guest_to_neighbours_A": {"Ru": [2.51, 2.59, 2.65, 2.66, 2.66, 2.67, 2.68, 2.69, 2.71, 2.72, 2.74, 2.75]}, "guest_Voronoi_volume_A3": 13.4, "largest_move_of_the_host_A": 0.05, "guest_Bader_charge_e": 0.98, "change_in_work_function_eV": -0.01, "segregation_energy_eV": -0.3}, "change_in_work_of_separation_eV_per_guest": {"r²SCAN": -0.14, "PBEsol": -0.11, "RPBE": -0.14}, "at_this_coverage": {"r²SCAN": {"J_m2": -0.02, "percent_of_the_clean_work": -0.4}}, "agreement": "The methods agree on the sign. In r²SCAN, PBEsol and RPBE it lowers the work of separation of the boundary. They span 0.03 eV, or 21% of the largest."}, "with_the_guest_left_where_that_cut_finds_it": {"form": "in place of Ru, in the outermost plane of a face", "r²SCAN": {"site_without_the_guest": {"neighbours": "7 Ru at a mean 2.61 Å"}, "guest_to_neighbours_A": {"Ru": [2.51, 2.6, 2.6, 2.61, 2.62, 2.62, 2.66]}, "largest_move_of_the_host_A": 0.06, "guest_Bader_charge_e": 0.67, "change_in_work_function_eV": -0.03, "segregation_energy_eV": 0.34}, "change_in_work_of_separation_eV_per_guest": {"r²SCAN": 0.49, "PBEsol": 0.45, "RPBE": 0.53}, "at_this_coverage": {"r²SCAN": {"J_m2": 0.08, "percent_of_the_clean_work": 1.4}}, "agreement": "The methods agree on the sign. In r²SCAN, PBEsol and RPBE it raises the work of this parting, which isn't the easiest. They span 0.08 eV, or 15% of the largest."}, "notes_on_the_results": {"doubts": ["In r²SCAN, on the faces, the cell without the guest is magnetic, which may be an artefact."]}}, "structure": {"about": "The lowest form at the boundary, relaxed in r²SCAN, in Å, from the guest outwards. The boundary is normal to z.", "cell": [[9.367, 5.048, 0.0], [0.0, 10.095, 0.0], [0.0, 0.0, 25.381]], "atoms": "W 0.00 0.00 0.00; Ru -0.84 -2.52 0.00; Ru 1.54 1.81 1.26; Ru -0.83 1.09 2.32; Ru 1.54 1.81 -1.26; Ru -0.83 1.09 -2.32; Ru -0.82 2.56 0.00; Ru 2.33 -0.72 -1.25; Ru 2.33 -0.72 1.25; Ru -0.01 -1.44 2.34; Ru -0.01 -1.44 -2.34; Ru -2.38 -0.72 1.25; Ru -2.38 -0.72 -1.25; Ru 1.52 -3.24 1.25; Ru 1.52 -3.24 -1.25; Ru 1.53 0.37 3.50; Ru 1.53 0.37 -3.50; Ru -3.16 1.81 -1.25; Ru -3.16 1.81 1.25; Ru -0.01 3.61 2.32; Ru -0.01 3.61 -2.32; Ru 3.86 -2.51 0.00; Ru 3.86 2.54 0.00; Ru 3.86 1.10 -2.33; Ru 3.86 1.09 2.33; Ru -0.83 -3.96 -2.32; Ru -0.83 -3.96 2.32; Ru 4.67 0.01 0.00; Ru -3.17 -3.24 1.25; Ru -3.17 -3.24 -1.25; Ru -0.81 -0.35 4.63; Ru -0.81 -0.35 -4.63; Ru 2.32 -2.15 3.51; Ru 2.32 -2.15 -3.51; Ru -3.15 0.38 3.50; Ru -3.15 0.38 -3.50; Ru -2.37 -2.15 3.51; Ru -2.37 -2.15 -3.51; Ru 0.00 -5.03 0.00; Ru 2.33 4.34 -1.25; Ru 2.33 4.35 1.25; Ru 2.32 2.90 3.51; Ru 2.32 2.90 -3.51; Ru -0.03 2.18 4.63; Ru -0.03 2.18 -4.63; Ru -2.37 2.90 3.50; Ru -2.37 2.90 -3.51; Ru -0.03 -2.88 4.63; Ru -0.03 -2.88 -4.63; Ru 3.87 -0.35 4.62; Ru 3.88 -0.35 -4.63; Ru 1.53 -1.08 5.79; Ru 1.53 -1.08 -5.79; Ru -2.36 -5.76 1.25; Ru -2.36 -5.76 -1.25; Ru 4.67 3.62 2.33; Ru 4.67 3.62 -2.33; Ru 2.31 1.44 5.78; Ru 2.31 1.44 -5.79; Ru -2.37 1.44 5.78; Ru -2.37 1.44 -5.79; Ru 1.53 5.42 3.51; Ru 1.53 5.42 -3.51; Ru -3.15 -4.67 3.51; Ru -3.15 -4.67 -3.51; Ru -3.15 -1.08 5.78; Ru -3.15 -1.08 -5.78; Ru 4.67 5.06 0.00; Ru 4.65 2.18 4.63; Ru 4.65 2.18 -4.63; Ru -0.03 0.73 6.91; Ru -0.03 0.73 -6.91; Ru -0.81 -5.40 4.62; Ru -0.81 -5.40 -4.63; Ru 1.53 3.96 5.78; Ru 1.53 3.96 -5.78; Ru -0.81 -1.80 6.91; Ru -0.81 -1.80 -6.91; Ru 2.31 -3.61 5.79; Ru 2.31 -3.61 -5.79; Ru -2.37 -3.61 5.79; Ru -2.37 -3.61 -5.79; Ru 3.86 6.15 2.33; Ru 3.86 6.15 -2.33; Ru 3.87 4.70 4.63; Ru 3.88 4.70 -4.63; Ru -0.81 3.25 6.91; Ru -0.81 3.25 -6.91; Ru 3.87 -1.80 6.91; Ru 3.87 -1.79 -6.91; Ru -0.03 -4.32 6.91; Ru -0.03 -4.32 -6.91; Ru -4.68 -6.48 2.33; Ru -4.68 -6.48 -2.33; Ru 4.66 0.73 6.91; Ru 4.65 0.73 -6.91; Ru 2.31 -0.01 8.07; Ru 2.31 -0.01 -8.07; Ru -2.37 -0.01 8.07; Ru -2.37 -0.01 -8.07; Ru 3.87 3.25 6.91; Ru 3.87 3.25 -6.91; Ru 1.53 2.51 8.07; Ru 1.53 2.52 -8.07; Ru 1.53 -2.53 8.07; Ru 1.53 -2.53 -8.07; Ru -3.15 -6.13 5.79; Ru -3.15 -6.13 -5.79; Ru -3.15 2.52 8.07; Ru -3.15 2.52 -8.07; Ru -3.15 -2.53 8.07; Ru -3.15 -2.53 -8.07; Ru -0.03 -0.73 9.18; Ru -0.03 -0.73 -9.19; Ru -0.81 1.80 9.18; Ru -0.82 1.79 -9.19; Ru 4.66 7.22 -4.63; Ru 4.66 7.23 4.63; Ru -0.81 -3.25 9.18; Ru -0.81 -3.25 -9.19; Ru 2.31 5.04 8.07; Ru 2.31 5.04 -8.07; Ru -2.37 -5.06 8.07; Ru -2.37 -5.06 -8.07; Ru 3.87 1.80 9.18; Ru 3.87 1.80 -9.19; Ru 4.66 5.78 6.91; Ru 4.66 5.78 -6.91; Ru -0.03 4.32 9.19; Ru -0.03 4.32 -9.19; Ru 4.66 -0.73 9.19; Ru 4.66 -0.73 -9.19; Ru 1.51 1.07 10.36; Ru 1.51 1.07 -10.37; Ru 2.33 -1.45 10.37; Ru 2.33 -1.45 -10.37; Ru -2.35 -1.45 10.37; Ru -2.35 -1.45 -10.37; Ru -3.17 1.07 10.37; Ru -3.17 1.07 -10.37; Ru 4.66 4.32 9.19; Ru 4.66 4.32 -9.19; Ru 1.51 -3.98 10.36; Ru 1.51 -3.98 -10.37; Ru 2.33 3.60 10.37; Ru 2.33 3.60 -10.37; Ru -2.35 3.60 10.37; Ru -2.35 3.60 -10.37; Ru -0.82 0.36 11.44; Ru -0.82 0.36 -11.44; Ru -3.17 -3.98 10.36; Ru -3.17 -3.98 -10.37; Ru -0.02 -2.16 11.44; Ru -0.02 -2.16 -11.44; Ru -0.02 2.89 11.44; Ru -0.02 2.89 -11.44; Ru 3.86 0.36 11.44; Ru 3.86 0.36 -11.44; Ru 3.87 6.84 9.18; Ru 3.87 6.84 -9.19; Ru -0.82 -4.69 11.44; Ru -0.82 -4.69 -11.44; Ru 4.67 -2.16 11.44; Ru 4.67 -2.16 -11.44; Ru 4.67 2.89 11.44; Ru 4.67 2.89 -11.44; Ru 1.51 -0.37 12.69; Ru 2.33 2.15 12.69; Ru -2.35 2.15 12.69; Ru -3.17 -0.37 12.69; Ru 2.33 -2.89 12.69; Ru -2.35 -2.89 12.69; Ru 3.86 5.41 11.44; Ru 3.86 5.41 -11.44; Ru 1.51 4.68 12.69; Ru -3.17 -5.42 12.69"}, "run_times": ["relaxations with the learned potential PET-MAD, which propose the guest's sites, 3 runs (96 to 176 atoms): 101 to 250 s each on 16 vCPUs (AMD EPYC, Intel Xeon).", "r²SCAN relaxation in our DFT code, 5 runs (96 to 176 atoms): 79 to 957 s each on 8 vCPUs (AMD EPYC).", "r²SCAN single point, with a search for lower electronic states, in our DFT code, 2 runs (96 atoms): 659 to 1,016 s each on 8 vCPUs (AMD EPYC).", "PBEsol stresses of the perfect crystal, for its lattice, in our DFT code (2 atoms): 13 s on 16 vCPUs (AMD EPYC).", "PBEsol single point, with a search for lower electronic states, in our DFT code, 2 runs (96 atoms): 295 to 507 s each on 8 vCPUs (AMD EPYC).", "RPBE stresses of the perfect crystal, for its lattice, in our DFT code (2 atoms): 13 s on 16 vCPUs (AMD EPYC).", "RPBE single point, with a search for lower electronic states, in our DFT code, 2 runs (96 atoms): 255 to 516 s each on 8 vCPUs (AMD EPYC).", "r²SCAN relaxation in our DFT code, 5 runs (176 atoms): 223 to 501 s each on 16 vCPUs (AMD EPYC, Intel Xeon).", "r²SCAN single point, with a search for lower electronic states, in our DFT code, 4 runs (176 atoms): 58 to 324 s each on one H200.", "r²SCAN single point, with a search for lower electronic states, in our DFT code, 4 runs (176 atoms): 1,841 to 2,024 s each on 16 vCPUs (AMD EPYC).", "PBEsol single point, with a search for lower electronic states, in our DFT code, 5 runs (176 atoms): 25 to 52 s each on one H200.", "RPBE single point, with a search for lower electronic states, in our DFT code, 5 runs (176 atoms): 29 to 54 s each on one H200.", "r²SCAN relaxation in our DFT code, in which at least one calculation stopped for want of memory: 288 s on 16 vCPUs (AMD EPYC).", "r²SCAN relaxation in our DFT code, 5 runs (176 atoms): 116 to 175 s each on one H200."]}